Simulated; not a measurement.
{"material": "Fm-3m Pt(100) on I4/mmm Ca₄As₂O(001)", "family": "metals on semiconductors and insulators", "design": {"substrate": "Ca4As2O", "film": "Pt", "fit": 1}, "method": "One abrupt interface between two stoichiometric slabs in vacuum, at 0 K, with the film strained to the substrate. Indices are on the axes of each space group's standard setting. Each crystal was relaxed beforehand in r²SCAN+rVV10 in VASP. The learned potential PET-MAD ranked its faces and endings, and with D3 chose the arrangement, and but for magnetic metals and some other magnets set the film's thinning and inner displacements and each slab's far face, which DFT holds as they are. r²SCAN+rVV10 in our DFT code (PAW, 480 eV, dipole correction) relaxed up to 6 Å on each side of the interface, and the same atoms of each slab alone, for up to three pairs of endings. The values are those of the pair with the highest work of separation less the cost of its two cuts, which is the potential's less what the bare slabs gain in DFT. Band edges are those of the unstrained bulk crystals in HSE06, plus any spin–orbit shift from r²SCAN in VASP, lined up by the atoms' potentials in each slab's middle, and followed to the interface along any field there.", "check_against_measurements": {"summary": "The barriers were compared with published measurements on 249 pairs, whatever face was measured and with a pair's two barriers related by its measured gap, and were 0.45 eV off for electrons and 0.53 for holes (root mean square), with the largest misses on wide gaps. Their differences between two substrates under one metal beat predicting none, though for electrons only narrowly without the gaps of over 5 eV, but those between two metals on one substrate didn't: they were 0.44 eV off against 0.38, though 70% of those measured at 0.2 eV or more had the right sign. The works were compared with those of 62 pairs, mostly from liquid drops on ceramics or glass and then raised by 28% (the median by which the solid metals' calculated surface energies exceed their liquids' measured surface tensions), and were 0.76 J/m² too high on average, most of all on nitrides, SiC and diamond, and their differences were worse than predicting none (1.04 against 0.54 J/m²). The dipole is unchecked. Where two metals' barriers were calculated to differ by 0.65 eV or more, the measured difference was typically a third of that, so a ranking of metals is the calculation's, and may not hold in real contacts. The 25 electron barriers that were calculated at 0.6 eV or less, with 1.5 eV or more for holes, were 0.5 eV too low on average. About a fifth of the library was added after this comparison: most of its magnets, ordered alloys and semimetals, every crystal of over 24 atoms, and those with Pr, Nd or a noble gas. Eleven electron barriers with those metals, seven of them Cr's, were then 0.77 eV off, or 0.43 without Cr on BN, which was 2.2 eV too low. Three more were stopped unfinished.", "properties": {"electron barrier": {"bar": "missed, with an error in a change of substrate of 0.63 eV, against a bar of 0.40 and 1.31 for predicting no change", "least_change_taken_as_resolved": "0.65 eV"}, "hole barrier": {"bar": "missed, with an error in a change of substrate of 0.80 eV, against a bar of 0.40 and 1.71 for predicting no change", "least_change_taken_as_resolved": "0.8 eV"}}, "failed": {"a barrier's change between two metals on one substrate": "an error of 0.44 eV, against a bar of 0.40 and 0.38 for predicting no change", "work of separation": "an error in a change of 1.04 J/m², against a bar of 0.45 and 0.54 for predicting no change"}}, "known_limit": "Against measurements of liquid metals on crystals with a gap, this method's works of separation did worse than predicting no change. They are those of ideal, clean faces, and can be many times the measured ones, above all on diamond, SiC and nitrides. Our DFT code often warns that a k-mesh, which is shifted off Γ, lacks the crystal's symmetry. For 107 bulk crystals with that warning, the HSE06 gaps were within 0.1 eV of VASP's. Its effect on the slabs is untested.", "warnings": ["Nothing tests how far the two crystals would react in time, or whether this interface could be grown. Other faces, endings or oxygen contents can give very different values."], "substrate": {"formula": "Ca4As2O", "space_group": "I4/mmm", "lattice_lengths_A": [4.53, 4.53, 15.358], "face": "(001)", "cells_in_the_ending": 1, "outer_planes_before_relaxing": "Ca, As at 0.5 Å, Ca₂O at 2.6 Å", "on_the_relaxed_bare_face": "each element's outermost atom lies at a depth of 0.0 Å for Ca, 0.4 Å for As and 2.5 Å for O", "hse06_gap_eV": 1.86, "r2scan_rvv10_gap_without_spin_orbit_coupling_eV": 1.55, "spin_orbit_coupling_included": true, "bare_ionisation_energy_eV": 3.9, "bare_electron_affinity_eV": 2.04}, "film": {"formula": "Pt", "space_group": "Fm-3m", "lattice_lengths_A": [3.935, 3.935, 3.935], "face": "(100)", "cells_in_the_ending": 1, "outer_planes_before_relaxing": "Pt, Pt at 2.0 Å", "note": "The lattice lengths are the unstrained crystal's, and the bare levels the strained film's.", "bare_work_function_eV": 5.79}, "fit": "5 cells of Pt(100) on 2 of Ca₄As₂O(001), with [031] along [1-10], in 41.0 Å² and 72 atoms; the film is strained by +3.0% and +3.0% in the plane and −5.1% along its normal", "values": {"electron_barrier_eV": 0.54, "hole_barrier_eV": 1.32, "work_of_separation_J_per_m2": 2.34, "shortest_distance_across_A": 2.52, "interface_dipole_eV": 3.21}, "standard_errors": {}, "definitions": {"electron_barrier_eV": "The substrate's conduction edge less the Fermi level.", "hole_barrier_eV": "The Fermi level less the substrate's valence edge.", "work_of_separation_J_per_m2": "The energy to part the interface into two relaxed slabs, with the film still strained.", "shortest_distance_across_A": "The shortest distance between an atom of the substrate and one of the film.", "interface_dipole_eV": "How far joining raises the film's levels against the substrate's, from where a common vacuum level puts them."}, "search": ["the learned potential PET-MAD, with D3's dispersion, relaxed 32 placings, and has a work of separation of 2.45 J/m² for this one", "Ca₄As₂O ends, before relaxing and in one cell of its face, in Ca, As at 0.5 Å, Ca₂O at 2.6 Å"], "other_endings": [], "bonding": "shortest distance across 2.52 Å (Pt–Ca, the film's atom first); contacts within 1.17 times their covalent radii and 0.7 Å of both atoms' shortest: Pt–Ca 12.2 per nm² at 2.52–2.84 Å, Pt–As 9.7 per nm² at 2.61–2.62 Å", "structure": {"cell_A": [[4.53, 4.53, 0.0], [-4.53, 4.53, 0.0], [0.0, 0.0, 44.8]], "symbols": "Ca As Ca Ca O As Ca Ca As Ca Ca O As Ca Ca As Ca Ca O As Ca Ca As Ca Ca O As Ca Ca As Ca Ca O As Ca Ca As Ca Ca O As Ca Pt Pt Pt Pt Pt Pt Pt Pt Pt Pt Pt Pt Pt Pt Pt Pt Pt Pt Pt Pt Pt Pt Pt Pt Pt Pt Pt Pt Pt Pt", "substrate_atoms": 42, "positions_from_the_learned_potential_A": [[0.0, 0.0, 6.57], [2.26, 2.26, 6.98], [-2.27, 4.53, 9.09], [-0.0, 2.27, 9.09], [-0.0, 9.06, 9.04], [2.27, 2.27, 11.19], [0.0, 0.0, 11.72], [2.27, 2.27, 14.13], [0.0, 0.0, 14.66], [0.0, 2.27, 16.77], [-2.27, 4.53, 16.77], [2.27, 2.27, 16.77], [4.53, 4.53, 18.87], [2.27, 2.27, 19.4], [0.0, 0.0, 21.81], [2.27, 2.27, 22.34], [-2.27, 4.42, 24.39], [0.11, 2.26, 24.39], [-0.0, 9.06, 24.32], [-2.26, 6.79, 26.61], [4.52, 4.53, 26.81], [0.0, 4.53, 6.57], [2.26, 6.79, 6.98], [2.26, 4.53, 9.09], [-0.0, 6.8, 9.09], [-0.0, 4.53, 9.04], [2.27, 6.8, 11.19], [0.0, 4.53, 11.72], [-2.27, 2.27, 14.13], [0.0, 4.53, 14.66], [0.0, 6.8, 16.77], [2.27, 4.53, 16.77], [-2.27, 2.27, 16.77], [-0.0, 4.53, 18.87], [-2.27, 2.27, 19.4], [0.0, 4.53, 21.81], [-2.27, 2.27, 22.34], [2.27, 4.64, 24.39], [-0.11, 6.8, 24.4], [0.0, 4.53, 24.35], [-2.26, 2.27, 26.61], [0.01, 4.53, 26.87], [-0.89, 1.81, 38.23], [-1.79, 3.62, 36.41], [-0.89, 1.8, 34.55], [-1.8, 3.62, 32.69], [-0.88, 1.94, 30.8], [-1.9, 3.63, 28.76], [-2.7, 5.43, 38.23], [0.92, 2.71, 36.41], [-2.7, 5.43, 34.55], [0.92, 2.71, 32.68], [-2.56, 5.41, 30.81], [0.91, 2.61, 28.76], [2.74, 3.62, 38.23], [1.83, 5.43, 36.41], [2.73, 3.62, 34.55], [1.83, 5.43, 32.69], [2.6, 3.64, 30.8], [1.94, 5.42, 28.76], [0.93, 7.24, 38.23], [-4.51, 4.52, 36.41], [0.92, 7.24, 34.55], [-4.51, 4.52, 32.63], [0.91, 7.1, 30.8], [-4.51, 4.52, 29.34], [0.02, 4.52, 38.23], [-0.89, 6.33, 36.41], [0.02, 4.52, 34.55], [-0.89, 6.34, 32.69], [0.02, 4.52, 30.65], [-0.88, 6.44, 28.77]], "relaxed_positions_A": [[0.0, 0.0, 6.57], [2.26, 2.26, 6.98], [-2.27, 4.53, 9.09], [-0.0, 2.27, 9.09], [-0.0, 9.06, 9.04], [2.27, 2.27, 11.19], [0.0, 0.0, 11.72], [2.27, 2.27, 14.13], [0.0, 0.0, 14.66], [0.0, 2.27, 16.77], [-2.27, 4.53, 16.77], [2.27, 2.27, 16.77], [4.53, 4.53, 18.87], [2.27, 2.27, 19.4], [0.0, 0.0, 21.81], [2.27, 2.27, 22.34], [-2.26, 4.43, 24.41], [0.1, 2.27, 24.4], [0.0, 9.06, 24.28], [-2.26, 6.79, 26.59], [4.53, 4.53, 26.81], [0.0, 4.53, 6.57], [2.26, 6.79, 6.98], [2.26, 4.53, 9.09], [-0.0, 6.8, 9.09], [-0.0, 4.53, 9.04], [2.27, 6.8, 11.19], [0.0, 4.53, 11.72], [-2.27, 2.27, 14.13], [0.0, 4.53, 14.66], [0.0, 6.8, 16.77], [2.27, 4.53, 16.77], [-2.27, 2.27, 16.77], [0.0, 4.53, 18.87], [-2.27, 2.27, 19.4], [0.0, 4.53, 21.81], [-2.27, 2.27, 22.34], [2.27, 4.63, 24.4], [-0.1, 6.79, 24.4], [0.0, 4.53, 24.32], [-2.26, 2.26, 26.59], [0.01, 4.53, 26.9], [-0.89, 1.81, 38.23], [-1.8, 3.62, 36.41], [-0.89, 1.81, 34.54], [-1.8, 3.61, 32.71], [-0.89, 1.93, 30.85], [-1.9, 3.63, 28.8], [-2.7, 5.43, 38.23], [0.92, 2.71, 36.41], [-2.71, 5.43, 34.54], [0.92, 2.72, 32.71], [-2.59, 5.42, 30.85], [0.91, 2.62, 28.8], [2.73, 3.62, 38.23], [1.83, 5.43, 36.41], [2.73, 3.62, 34.54], [1.82, 5.44, 32.71], [2.61, 3.63, 30.85], [1.92, 5.42, 28.8], [0.92, 7.25, 38.23], [-4.52, 4.53, 36.41], [0.92, 7.24, 34.54], [-4.52, 4.53, 32.67], [0.91, 7.12, 30.85], [-4.52, 4.53, 29.33], [0.02, 4.53, 38.23], [-0.89, 6.34, 36.41], [0.01, 4.53, 34.54], [-0.9, 6.34, 32.71], [0.01, 4.52, 30.7], [-0.89, 6.44, 28.8]], "largest_force_eV_per_A": 0.02}, "run_times": ["structure search with the learned potential PET-MAD and D3 (72 atoms): 98 s on 16 vCPUs (Intel Xeon).", "r²SCAN+rVV10 potentials and edges of a bulk crystal in our DFT code (7 atoms): 5 s on 16 vCPUs (AMD EPYC).", "HSE06 band edges of a bulk crystal in our DFT code (7 atoms): 9 s on 16 vCPUs (AMD EPYC).", "r²SCAN+rVV10 relaxation of a slab in our DFT code, 3 runs (30 to 72 atoms): 32 to 338 s each on 16 vCPUs (AMD EPYC, Intel Xeon).", "r²SCAN+rVV10 single point of a slab in our DFT code, 3 runs (30 to 72 atoms): 48 to 265 s each on 16 vCPUs (AMD EPYC, Intel Xeon)."]}